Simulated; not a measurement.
{"series": "Local modes of H_i–N_i in wurtzite AlN, by charge", "what_changes": "the charge", "about": "These values are gathered from the members' own records, and the series may have further members that aren't given here. A pair of members is compared in the methods that have both. The methods disagree on it if two put it in opposite orders, each by more than any stated margin, and it's otherwise too close to tell if one is within that margin. Signs are counted likewise. A percentage is null where the mean size is within the margin. Agreement between methods doesn't show that they're right.", "quantities": [{"quantity": "the harmonic wavenumber of the highest local vibrational mode of the defect's light atoms and their neighbours, in cm⁻¹", "methods_and_checks": ["Plane-wave PAW DFT in VASP, by finite displacements, in cells of 64 to 224 sites. Each method relaxes the defect itself, on one fixed lattice. A mode counts as local only outside the host's phonon bands, so a defect with none may still vibrate faster than one whose mode lies in a gap between them. Another method's value is for the mode that is highest in r²SCAN, though it may not be that method's own highest. It's r²SCAN's value times their ratio, which may be from a smaller cell or fewer k-points. A small v is a vacancy. For modes of H, r²SCAN passed a check against 43 measured lines, mostly stretches, in Si, Ge, III–V and II–VI compounds and oxides. Taking the anharmonic fundamental where one is given, it was 3.3% off on average and 12% at worst, and its changes between defects in one host were 15% off, with the right sign in all 61 that were over 3%. Ten of those stretches have only a harmonic value, which was 5% too high on average. With the same anharmonic shifts, HSE06 was about 4% off (mostly too high), PBEsol 6% (mostly too low) and RPBE 3%."], "members": [{"member": "-2", "note": "In r²SCAN it lies 102% above the host's phonon bands. The light atom with the largest share is H (98%), which is nearest to Al at 1.75 Å and Al at 1.76 Å.", "r²SCAN": 1812.0, "HSE06": 1801.0, "PBEsol": 1773.0, "RPBE": 1787.0}, {"member": "0", "note": "In r²SCAN it lies 266% above the host's phonon bands. The light atom with the largest share is H (94%), which is nearest to N at 1.02 Å.", "r²SCAN": 3291.0, "HSE06": 3336.0, "PBEsol": 3116.0, "RPBE": 3191.0}, {"member": "+1", "note": "In r²SCAN it lies 253% above the host's phonon bands. The light atom with the largest share is H (94%), which is nearest to N at 1.03 Å.", "r²SCAN": 3171.0, "HSE06": 3228.0, "PBEsol": 2989.0, "RPBE": 3075.0}], "agreement": {"margin": 10.0, "all methods": {"on_each_member's_sign": {"agree": 3, "disagree": 0}, "on_each_pair's_order": {"agree": 3, "disagree": 0}}, "HSE06 against r²SCAN": {"on_each_member's_sign": {"agree": 3, "disagree": 0}, "on_each_pair's_order": {"agree": 3, "disagree": 0}, "mean_difference": 30.3, "mean_absolute_difference_as_percent_of_the_mean_size": 1.4, "mean_absolute_difference_in_changes_between_members_as_percent_of_their_mean_size": 4.6}, "PBEsol against r²SCAN": {"on_each_member's_sign": {"agree": 3, "disagree": 0}, "on_each_pair's_order": {"agree": 3, "disagree": 0}, "mean_difference": -132.0, "mean_absolute_difference_as_percent_of_the_mean_size": 4.8, "mean_absolute_difference_in_changes_between_members_as_percent_of_their_mean_size": 9.7}, "RPBE against r²SCAN": {"on_each_member's_sign": {"agree": 3, "disagree": 0}, "on_each_pair's_order": {"agree": 3, "disagree": 0}, "mean_difference": -73.7, "mean_absolute_difference_as_percent_of_the_mean_size": 2.7, "mean_absolute_difference_in_changes_between_members_as_percent_of_their_mean_size": 5.1}}}]}